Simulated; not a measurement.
{"formula": "Ac5As2O10Cl", "space_group": "C2/m", "property": "orbital make-up of the electronic states", "method": {"name": "r²SCAN, with Löwdin's projections of the states", "program": "our DFT code", "known_error": "In our tests on 61 crystals, our DFT code and VASP agreed within 0.05 eV on a centre and 1 point on a share nine times in ten, but another choice of orbitals often changes a share by 10 to 60% of itself, and typically moves a centre by 0.1 eV, or by 0.3 for an early metal's d and 0.7 for a metal's p."}, "notes": ["Our DFT code projects the states on free atoms' orbitals, made orthogonal by Löwdin's method, and our own script averages over energy, so counts and shares are approximate.", "A shell's centre is the mean energy of the middle 80% of its filled states, over all its element's atoms, and its marks are the means around their 10% and 90% points. Its count includes its share of the bonds, so a formally empty shell has one too.", "What a shell has below the lowest energy that is counted, as in the 2s bands of N, O and F, is left out, so its count can be short.", "Energies are from the valence-band top, and states are counted down to −12 eV, or −17 for As 4s. A shell may have gaps between its marks, so its centre is a mean and needn't be a level. Weight in a distant band can pull a mark far out, and the centre too.", "The shares of the highest filled and the lowest empty state are means over any states that are degenerate with them. Those within 0.3 eV can differ, since a flatter band nearby can outweigh that state.", "The rest of the states lies in shells that aren't named, such as most elements' outer s, or in no orbital, as between the atoms. Most metals' empty p shells aren't projected on, so their neighbours' counts and shares take in part of that weight.", "The d shell of Ac is wide enough to take in part of the neighbours' states, so its weight in the filled states can be too high.", "The f shell of Ac is empty in the free atom, so its count is mixed in from other states, and its weight in the filled states depends much on the projection.", "r²SCAN puts the empty f levels of Ac too low, so their share of the lowest empty states can be too high.", "The values leave out spin–orbit coupling.", "The remaining notes are on the crystal's structure and ground state.", "The gap in r²SCAN is typically 20 to 30% too narrow, by our tests."], "values": {"filled_shells": {"Ac 6d": {"electrons_per_atom": 1.1, "centre_eV": -2.25, "lower_mark_eV": -4.6, "upper_mark_eV": -1.0}, "Ac 5f": {"electrons_per_atom": 0.4, "centre_eV": -1.71, "lower_mark_eV": -4.8, "upper_mark_eV": -0.5}, "As 4s": {"electrons_per_atom": 1.2, "centre_eV": -6.81, "lower_mark_eV": -9.5, "upper_mark_eV": -0.1}, "As 4p": {"electrons_per_atom": 1.8, "centre_eV": -3.53, "lower_mark_eV": -4.8, "upper_mark_eV": -0.1}, "O 2p": {"electrons_per_atom": 4.7, "centre_eV": -2.0, "lower_mark_eV": -4.6, "upper_mark_eV": -0.6}, "Cl 3p": {"electrons_per_atom": 5.4, "centre_eV": -2.33, "lower_mark_eV": -3.0, "upper_mark_eV": -1.3}}, "shares_within_0.3_eV_of_the_valence_band_top_percent": {"O 2p": 57, "As 4p": 17, "As 4s": 13, "Ac 6d": 3, "Ac 5f": 3, "Cl 3p": 2, "the rest": 5}, "shares_within_0.3_eV_of_the_conduction_band_bottom_percent": {"Ac 6d": 58, "O 2p": 10, "Ac 5f": 10, "As 4p": 9, "As 4s": 3, "the rest": 11}, "shares_of_the_highest_filled_state_percent": {"O 2p": 60, "As 4p": 15, "As 4s": 12, "Cl 3p": 3, "Ac 6d": 3, "Ac 5f": 3, "the rest": 4}, "shares_of_the_lowest_empty_state_percent": {"Ac 6d": 60, "O 2p": 10, "Ac 5f": 8, "As 4p": 8, "As 4s": 3, "the rest": 11}}, "structure": {"cell": {"a": 13.208, "b": 5.905, "c": 9.631, "beta": 118.27}, "sites": [["Ac", "2a", 0, 0, 0], ["Ac", "4i", 0.246, 0, 0.8604], ["Ac", "4i", 0.4954, 0, 0.7035], ["As", "4i", 0.2191, 0, 0.3834], ["O", "4i", 0.3501, 0, 0.3758], ["O", "8j", 0.1197, 0.2555, 0.9179], ["O", "8j", 0.1444, 0.2282, 0.2518], ["Cl", "2c", 0, 0, 0.5]], "relaxed_in": "r²SCAN", "starting_structure": "a guess, made by putting other elements into another crystal's structure, and relaxing or resizing it with learned potentials"}, "ground_state": {"method": "r²SCAN", "program": "our DFT code", "energy_above_hull_meV_per_atom": 0, "magnetic_order": "none"}, "run_times": {"this_property": ["Our DFT code, r²SCAN single point with density of states (18 atoms, 5×5×5 k-mesh, 11×11×11 k-mesh for the density of states): 4.1 min on 16 vCPUs (Intel Xeon)."]}}